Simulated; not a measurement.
{"formula": "Mg2(Se2O5)(SeO3)", "space_group": "P-1", "property": "band gap", "method": {"name": "HSE06, without phonons or spin–orbit coupling, but for the values that name the coupling", "program": "dft", "known_error": "In our tests on crystals other than halides to which it gave 4 to 6 eV, HSE06 missed 14 measured band gaps by 0.4 eV on average, nearly always too narrow, and 28 edges of absorption by as much, either way."}, "caution": "The crystal's structure or ground state is in some doubt; see the notes after the results.", "structure": {"cell": {"a": 5.707, "b": 8.002, "c": 7.457, "alpha": 92.53, "beta": 91.36, "gamma": 87.72}, "sites": [["Mg", "2i", 0.1673, 0.3202, 0.012], ["Mg", "2i", 0.1768, 0.5427, 0.6588], ["Se", "2i", 0.3025, 0.1906, 0.4138], ["Se", "2i", 0.1825, 0.9297, 0.7534], ["Se", "2i", 0.3359, 0.6815, 0.2343], ["O", "2i", 0.1115, 0.0241, 0.3336], ["O", "2i", 0.1059, 0.3394, 0.4886], ["O", "2i", 0.106, 0.5543, 0.1596], ["O", "2i", 0.1266, 0.7457, 0.8461], ["O", "2i", 0.1972, 0.0777, 0.9118], ["O", "2i", 0.4024, 0.4144, 0.8322], ["O", "2i", 0.3885, 0.2546, 0.2188], ["O", "2i", 0.3597, 0.6432, 0.4548]], "relaxed_in": "r²SCAN", "starting_structure": "a guess, made by putting other elements into another crystal's structure, and relaxing or resizing it with learned potentials"}, "values": {"band_gap_eV": 5.23, "gap_type": "direct", "valence_top_at": "Γ", "conduction_bottom_at": "Γ", "least_direct_gap_eV": 5.23, "band_gap_with_spin_orbit_eV": 5.23}, "ground_state": {"method": "r²SCAN", "program": "dft", "energy_above_hull_meV_per_atom": 48, "band_gap_eV": 4.23, "magnetic_order": "none"}, "notes_on_the_results": {"notes": ["Spin–orbit coupling doesn't change the gap in r²SCAN on this structure, and so is taken not to change HSE06's.", "The remaining notes are on the crystal's structure and ground state.", "The crystal's relaxation moved far from the starting structure.", "Another structure of this formula, one built by analogy with a form of Mg₂Te₃O₈, in space group C2/c, lies 27 meV per atom below the crystal."]}, "run_times": {"this_property": ["HSE06 single point with band energies (26 atoms, 16 k-points, bands at 5 k-points): 29 s on 16 vCPUs (AMD EPYC).", "r²SCAN+SOC single point with band energies (26 atoms, 36 k-points, with a search for the band edges over many further k-points): 16 s on 16 vCPUs (AMD EPYC).", "Together these used 12 vCPU-minutes.", "Of these, the runs added for a study of the band edges with spin–orbit coupling (methods run: r²SCAN+SOC) used 4.3 vCPU-minutes.", "A calculation may also rest on runs that weren't added for it."]}}